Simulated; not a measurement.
{"material": "R-3c LaAlO₃(10-14) on P-4m2 CdZnTe₂(100) [zincblende (110)]", "family": "junctions of semiconductors and insulators", "design": {"substrate": "CdZnTe2", "film": "LaAlO3", "fit": 1}, "method": "One abrupt interface between two stoichiometric slabs in vacuum, at 0 K, with the film strained to the substrate. Indices are on the axes of each space group's standard setting. Each crystal was relaxed beforehand in r²SCAN+rVV10 in VASP. The learned potential PET-MAD ranked its faces and endings, and with D3 chose the arrangement, and but for magnetic metals and some other magnets set the film's thinning and inner displacements and each slab's far face, which DFT holds as they are. r²SCAN+rVV10 in our DFT code (PAW, 480 eV, dipole correction) relaxed up to 6 Å on each side of the interface, and the same atoms of each slab alone, for up to three pairs of endings. The values are those of the pair with the highest work of separation less the cost of its two cuts, which is the potential's less what the bare slabs gain in DFT. Band edges are those of the unstrained bulk crystals in HSE06, plus any spin–orbit shift from r²SCAN in VASP, lined up by the atoms' potentials in each slab's middle, and followed to the interface along any field there.", "check_against_measurements": {"summary": "The valence offsets were compared with published measurements on 103 pairs, whatever face was measured, and the conduction offsets on 40, many of them derived from measured gaps. They were 0.91 and 0.93 eV off (root mean square). Half of the valence offsets were within 0.38 eV, but 19 missed by over 1 eV, and the worst by 3.9 eV. Sorted afterwards, those with a face that is said to be made neutral by a partly filled plane, or with a warning of a field, did no better than predicting no change, and those with a gap of over 6 eV were about 1.2 eV off. The work and the dipole are unchecked. About a fifth of the library was added after this comparison: most of its magnets, ordered alloys and semimetals, every crystal of over 24 atoms, and those with Pr, Nd or a noble gas.", "properties": {"valence offset": {"bar": "missed, with a mean error in a change of 0.92 eV, against a bar of 0.35 and 1.76 for predicting no change", "least_change_taken_as_resolved": "0.95 eV"}, "conduction offset": {"bar": "missed, with a mean error in a change of 0.70 eV, against a bar of 0.35 and 1.42 for predicting no change", "least_change_taken_as_resolved": "0.95 eV"}}}, "warnings": ["Under this face, CdZnTe₂'s ordered cell has planes with unlike shares of Cd and Zn, where a random alloy's are alike. So its bare levels and the values belong to this ordering and ending, and needn't be the alloy's.", "CdZnTe₂ is a small ordered cell, which stands for a crystal whose mixed atoms are usually disordered. Its gap and band edges may differ from a random one's by a few tenths of an eV.", "Nothing tests how far the two crystals would react in time, or whether this interface could be grown. Other faces, endings or oxygen contents can give very different values."], "caution": "Some of these results are doubtful; see the notes after them.", "substrate": {"formula": "CdZnTe2", "space_group": "P-4m2", "lattice_lengths_A": [4.431, 4.431, 6.381], "face": "(100)", "cells_in_the_ending": 1, "outer_planes_before_relaxing": "ZnTe, CdTe at 2.2 Å", "on_the_relaxed_bare_face": "each element's outermost atom lies at a depth of 0.0 Å for Te, 0.8 Å for Zn and 2.3 Å for Cd", "hse06_gap_eV": 1.53, "r2scan_rvv10_gap_without_spin_orbit_coupling_eV": 1.36, "spin_orbit_coupling_included": true, "bare_ionisation_energy_eV": 5.42, "bare_electron_affinity_eV": 3.89}, "film": {"formula": "LaAlO3", "space_group": "R-3c", "lattice_lengths_A": [5.35, 5.35, 13.066], "face": "(10-14)", "cells_in_the_ending": 1, "outer_planes_before_relaxing": "O₂, La₂Al₂O₂ at 1.3 Å, O₄ at 2.6 Å (the cut goes through a plane of O₄, and leaves it partly filled, with O₂)", "on_the_relaxed_bare_face": "each element's outermost atom lies at a depth of 0.0 Å for O, 0.9 Å for La and 1.1 Å for Al", "note": "The lattice lengths are the unstrained crystal's, and the bare levels the strained film's.", "hse06_gap_eV": 5.24, "r2scan_rvv10_gap_without_spin_orbit_coupling_eV": 4.34, "spin_orbit_coupling_included": true, "bare_ionisation_energy_eV": 7.4, "bare_electron_affinity_eV": 2.16}, "fit": "2 cells of LaAlO₃(10-14) on 3 of CdZnTe₂(100), with [20-2-1] along [011], in 84.8 Å² and 200 atoms; the film is strained by +3.4% and +1.5% in the plane and −1.0% along its normal", "values": {"valence_offset_eV": -2.91, "conduction_offset_eV": 0.81, "work_of_separation_J_per_m2": 0.72, "shortest_distance_across_A": 1.95, "interface_dipole_eV": -0.93, "alignment": "straddling (type I), with the lower conduction edge in CdZnTe₂ and the higher valence edge in CdZnTe₂"}, "standard_errors": {}, "definitions": {"valence_offset_eV": "The film's valence edge less the substrate's.", "conduction_offset_eV": "The film's conduction edge less the substrate's.", "work_of_separation_J_per_m2": "The energy to part the interface into two relaxed slabs, with the film still strained.", "shortest_distance_across_A": "The shortest distance between an atom of the substrate and one of the film.", "interface_dipole_eV": "How far joining raises the film's levels against the substrate's, from where a common vacuum level puts them."}, "search": ["the learned potential PET-MAD, with D3's dispersion, relaxed 96 placings of 6 pairs of endings, and has a work of separation of 0.82 J/m² for this one", "CdZnTe₂ ends, before relaxing and in one cell of its face, in ZnTe, CdTe at 2.2 Å", "LaAlO₃ ends, before relaxing and in one cell of its face, in O₂, La₂Al₂O₂ at 1.3 Å, O₄ at 2.6 Å (the cut goes through a plane of O₄, and leaves it partly filled, with O₂)", "CdZnTe₂'s indices are on its ordered cell's axes, and its (100) is the (110) face of its parent zincblende"], "other_endings": ["in the same DFT with CdZnTe₂ ending in CdTe, ZnTe at 2.2 Å, which ranks 0.05 J/m² behind: valence offset −2.68 eV, conduction offset +1.03 eV, dipole −0.60 eV and work of separation 0.67 J/m², with a bare ionisation energy of 5.32 eV for CdZnTe₂ and O–Cd nearest across (its joined cell's furthest atom, of Cd, moved 0.70 Å)", "in the same DFT with LaAlO₃ ending in O₂, La₂Al₂O₂ at 1.4 Å, O₄ at 2.7 Å (the cut goes through a plane of O₄, and leaves it partly filled, with O₂), which ranks 0.13 J/m² behind: valence offset −2.92 eV, conduction offset +0.79 eV, dipole −0.80 eV and work of separation 0.75 J/m², with a bare ionisation energy of 7.55 eV for LaAlO₃ and O–Zn nearest across (its joined cell's furthest atom, of Zn, moved 0.72 Å)"], "bonding": "shortest distance across 1.95 Å (O–Zn, the film's atom first); contacts within 1.17 times their covalent radii and 0.7 Å of both atoms' shortest: O–Zn 3.5 per nm² at 1.95–1.97 Å, Al–Te 1.2 per nm² at 3.02 Å, La–Te 4.7 per nm² at 3.22–3.62 Å", "structure": {"cell_A": [[4.431, 6.381, 0.0], [-8.861, 6.381, 0.0], [0.0, 0.0, 53.76]], "symbols": "Cd Te Zn Te Cd Te Zn Te Cd Te Zn Te Cd Te Zn Te Cd Te Zn Te Cd Te Zn Te Cd Te Zn Te Cd Te Zn Te Cd Te Zn Te Cd Te Zn Te Cd Te Zn Te Cd Te Zn Te Cd Te Zn Te Cd Te Zn Te Cd Te Zn Te O O La La Al Al O O O O O O La La Al Al O O O O O O La La Al Al O O O O O O La La Al Al O O O O O O La La Al Al O O O O O O La La Al Al O O O O O O La La Al Al O O O O O O La La Al Al O O O O O O La La Al Al O O O O O O La La Al Al O O O O O O La La Al Al O O O O O O La La Al Al O O O O O O La La Al Al O O O O O O La La Al Al O O O O", "substrate_atoms": 60, "positions_from_the_learned_potential_A": [[-4.43, 5.92, 7.78], [-2.22, 10.85, 7.06], [-2.22, 9.61, 9.36], [-4.43, 8.13, 9.42], [-4.43, 6.38, 11.63], [-2.22, 11.03, 11.63], [-2.22, 9.57, 13.84], [-4.43, 8.11, 13.84], [-4.43, 6.38, 16.06], [-2.22, 11.03, 16.06], [-2.22, 9.57, 18.27], [-4.43, 8.11, 18.27], [-4.43, 6.38, 20.49], [-2.22, 11.03, 20.49], [-2.23, 9.52, 22.68], [-4.5, 8.14, 22.67], [-4.53, 6.27, 24.73], [-2.35, 11.0, 24.88], [-2.36, 9.42, 26.96], [-4.4, 7.61, 27.18], [-4.43, 12.3, 7.78], [2.21, 4.46, 7.06], [2.21, 3.23, 9.36], [-0.0, 1.75, 9.42], [0.0, 0.0, 11.63], [2.22, 4.65, 11.63], [2.22, 3.19, 13.84], [0.0, 1.73, 13.84], [0.0, 0.0, 16.06], [2.22, 4.65, 16.06], [2.22, 3.19, 18.27], [0.0, 1.73, 18.27], [0.0, 0.0, 20.49], [2.22, 4.65, 20.49], [2.16, 3.26, 22.77], [-0.01, 1.74, 22.63], [4.27, 6.3, 24.75], [2.19, 4.52, 25.11], [-6.75, 8.87, 26.96], [-0.39, 1.91, 26.68], [-0.0, 5.92, 7.78], [-2.22, 4.46, 7.06], [-2.22, 3.23, 9.36], [-0.0, 8.13, 9.42], [0.0, 6.38, 11.63], [-2.22, 4.65, 11.63], [-2.22, 3.19, 13.84], [-0.0, 8.11, 13.84], [0.0, 6.38, 16.06], [-2.22, 4.65, 16.06], [-2.22, 3.19, 18.27], [-0.0, 8.11, 18.27], [0.0, 6.38, 20.49], [-2.22, 4.65, 20.49], [-2.21, 3.19, 22.69], [0.03, 8.1, 22.75], [0.15, 6.47, 25.08], [-2.17, 4.86, 24.72], [-2.32, 3.79, 27.07], [0.07, 8.33, 27.23], [-0.38, 8.65, 46.7], [-4.29, 6.68, 46.7], [-2.33, 7.63, 45.79], [-4.59, 4.46, 45.79], [-5.49, 7.52, 45.63], [-3.62, 10.97, 45.63], [-0.19, 6.08, 45.72], [-6.73, 6.0, 45.69], [-2.27, 9.91, 44.69], [-2.48, 5.28, 44.7], [-4.67, 7.0, 44.12], [0.03, 8.38, 44.12], [-6.77, 6.05, 43.07], [-4.57, 9.25, 43.08], [-1.24, 9.24, 43.09], [-3.46, 6.05, 43.08], [-4.64, 4.51, 43.11], [-2.27, 7.58, 43.09], [-2.28, 5.1, 41.92], [-2.51, 10.07, 41.92], [-0.21, 8.63, 41.59], [-4.38, 6.82, 41.59], [-2.34, 7.66, 40.44], [-4.56, 4.46, 40.45], [-5.67, 7.66, 40.44], [-3.45, 10.85, 40.44], [-0.26, 6.16, 40.45], [-6.64, 5.96, 40.43], [-2.34, 9.89, 39.21], [-2.48, 5.22, 39.21], [-4.56, 7.02, 39.03], [0.01, 8.5, 39.03], [-6.77, 6.07, 37.8], [-4.56, 9.25, 37.8], [-1.23, 9.26, 37.8], [-3.45, 6.07, 37.8], [-4.69, 4.57, 37.81], [-2.21, 7.56, 37.79], [-2.34, 5.11, 36.57], [-2.47, 10.02, 36.56], [-0.12, 8.62, 36.39], [-4.42, 6.91, 36.39], [-2.33, 7.67, 35.16], [-4.55, 4.47, 35.16], [-5.66, 7.67, 35.16], [-3.44, 10.86, 35.16], [-0.25, 6.17, 35.17], [-6.63, 5.97, 35.15], [-2.27, 9.88, 33.98], [-2.49, 5.29, 33.95], [-4.6, 7.04, 33.67], [0.03, 8.45, 33.67], [-6.76, 6.1, 32.53], [-4.55, 9.29, 32.55], [-1.22, 9.28, 32.5], [-3.44, 6.07, 32.49], [-4.64, 4.56, 32.5], [-2.24, 7.6, 32.44], [-2.33, 5.13, 31.34], [-2.46, 10.14, 31.43], [-0.22, 8.66, 30.88], [-4.36, 6.84, 30.85], [-2.23, 7.65, 29.82], [-4.57, 4.55, 29.76], [-1.33, 4.49, 30.0], [1.13, 7.55, 29.93], [-0.24, 6.11, 29.99], [-6.71, 6.07, 29.9], [-2.24, 10.01, 28.82], [-2.38, 4.99, 28.62], [-4.81, 11.84, 46.7], [0.14, 3.49, 46.7], [2.1, 4.44, 45.79], [-0.16, 1.27, 45.79], [-1.06, 4.33, 45.63], [0.81, 7.78, 45.63], [-4.62, 9.27, 45.72], [-2.3, 2.81, 45.69], [2.16, 6.72, 44.69], [-6.91, 8.47, 44.7], [-0.24, 3.81, 44.12], [-4.4, 11.57, 44.12], [-2.34, 2.86, 43.07], [-0.14, 6.06, 43.08], [3.19, 6.05, 43.09], [0.97, 2.86, 43.08], [-0.21, 1.32, 43.11], [2.17, 4.39, 43.09], [-6.71, 8.29, 41.92], [1.92, 6.88, 41.92], [-4.64, 11.82, 41.59], [0.05, 3.63, 41.59], [2.09, 4.47, 40.44], [-0.13, 1.27, 40.45], [-1.24, 4.47, 40.44], [0.98, 7.66, 40.44], [-4.69, 9.35, 40.45], [-2.21, 2.77, 40.43], [2.09, 6.7, 39.21], [-6.91, 8.41, 39.21], [-0.13, 3.83, 39.03], [-4.42, 11.69, 39.03], [-2.34, 2.88, 37.8], [-0.13, 6.06, 37.8], [3.2, 6.07, 37.8], [0.98, 2.88, 37.8], [-0.26, 1.38, 37.81], [2.22, 4.37, 37.79], [-6.77, 8.3, 36.57], [1.96, 6.82, 36.56], [-4.55, 11.81, 36.39], [0.01, 3.72, 36.39], [2.1, 4.48, 35.16], [-0.12, 1.28, 35.16], [-1.23, 4.48, 35.16], [0.99, 7.67, 35.16], [-4.68, 9.36, 35.17], [-2.2, 2.78, 35.15], [2.16, 6.7, 34.01], [-6.93, 8.48, 33.99], [-0.17, 3.84, 33.69], [-4.39, 11.65, 33.7], [-2.33, 2.87, 32.52], [-0.14, 6.08, 32.55], [3.19, 6.1, 32.54], [1.0, 2.87, 32.52], [-0.21, 1.36, 32.54], [2.2, 4.41, 32.51], [-6.65, 8.31, 31.45], [1.87, 6.91, 31.5], [-4.61, 11.84, 30.98], [0.04, 3.65, 30.96], [2.13, 4.54, 29.91], [-0.13, 1.29, 29.81], [-5.74, 7.82, 29.95], [-3.33, 10.81, 30.03], [-4.6, 9.41, 30.02], [-2.19, 2.74, 30.01], [2.34, 6.57, 28.98], [-6.94, 8.74, 28.91]], "relaxed_positions_A": [[-4.43, 5.92, 7.78], [-2.22, 10.85, 7.06], [-2.22, 9.61, 9.36], [-4.43, 8.13, 9.42], [-4.43, 6.38, 11.63], [-2.22, 11.03, 11.63], [-2.22, 9.57, 13.84], [-4.43, 8.11, 13.84], [-4.43, 6.38, 16.06], [-2.22, 11.03, 16.06], [-2.22, 9.57, 18.27], [-4.43, 8.11, 18.27], [-4.43, 6.38, 20.49], [-2.22, 11.03, 20.49], [-2.22, 9.53, 22.69], [-4.49, 8.16, 22.65], [-4.52, 6.29, 24.7], [-2.34, 11.03, 24.88], [-2.33, 9.46, 26.96], [-4.37, 7.67, 27.12], [-4.43, 12.3, 7.78], [2.21, 4.46, 7.06], [2.21, 3.23, 9.36], [-0.0, 1.75, 9.42], [0.0, 0.0, 11.63], [2.22, 4.65, 11.63], [2.22, 3.19, 13.84], [0.0, 1.73, 13.84], [0.0, 0.0, 16.06], [2.22, 4.65, 16.06], [2.22, 3.19, 18.27], [0.0, 1.73, 18.27], [0.0, 0.0, 20.49], [2.22, 4.65, 20.49], [2.17, 3.27, 22.77], [0.0, 1.74, 22.63], [4.26, 6.33, 24.76], [2.19, 4.53, 25.11], [-6.74, 8.84, 26.96], [-0.39, 1.96, 26.69], [-0.0, 5.92, 7.78], [-2.22, 4.46, 7.06], [-2.22, 3.23, 9.36], [-0.0, 8.13, 9.42], [0.0, 6.38, 11.63], [-2.22, 4.65, 11.63], [-2.22, 3.19, 13.84], [0.0, 8.11, 13.84], [0.0, 6.38, 16.06], [-2.22, 4.65, 16.06], [-2.22, 3.19, 18.27], [0.0, 8.11, 18.27], [0.0, 6.38, 20.49], [-2.22, 4.65, 20.49], [-2.2, 3.19, 22.69], [0.03, 8.1, 22.75], [0.16, 6.48, 25.07], [-2.16, 4.88, 24.71], [-2.34, 3.84, 27.09], [0.09, 8.34, 27.22], [-0.38, 8.63, 46.72], [-4.29, 6.66, 46.73], [-2.33, 7.61, 45.82], [-4.58, 4.44, 45.82], [-5.49, 7.5, 45.65], [-3.62, 10.95, 45.65], [-0.18, 6.06, 45.74], [-6.72, 5.98, 45.72], [-2.26, 9.89, 44.72], [-2.48, 5.26, 44.73], [-4.66, 6.98, 44.15], [0.04, 8.36, 44.14], [-6.76, 6.03, 43.09], [-4.57, 9.23, 43.11], [-1.23, 9.22, 43.11], [-3.45, 6.03, 43.11], [-4.64, 4.49, 43.14], [-2.26, 7.56, 43.12], [-2.27, 5.08, 41.95], [-2.5, 10.05, 41.94], [-0.21, 8.61, 41.62], [-4.38, 6.8, 41.62], [-2.34, 7.64, 40.47], [-4.56, 4.44, 40.47], [-5.66, 7.64, 40.47], [-3.45, 10.83, 40.47], [-0.26, 6.14, 40.48], [-6.64, 5.94, 40.46], [-2.34, 9.87, 39.24], [-2.47, 5.2, 39.23], [-4.55, 7.0, 39.06], [0.01, 8.48, 39.06], [-6.77, 6.05, 37.82], [-4.55, 9.23, 37.83], [-1.23, 9.24, 37.83], [-3.44, 6.05, 37.83], [-4.69, 4.55, 37.83], [-2.2, 7.54, 37.82], [-2.33, 5.09, 36.59], [-2.47, 9.99, 36.59], [-0.12, 8.6, 36.42], [-4.42, 6.89, 36.42], [-2.33, 7.65, 35.18], [-4.55, 4.45, 35.19], [-5.66, 7.65, 35.18], [-3.44, 10.84, 35.18], [-0.25, 6.15, 35.19], [-6.63, 5.95, 35.17], [-2.26, 9.85, 34.01], [-2.49, 5.29, 33.98], [-4.6, 7.02, 33.69], [0.04, 8.43, 33.69], [-6.75, 6.08, 32.54], [-4.54, 9.27, 32.57], [-1.22, 9.26, 32.52], [-3.44, 6.06, 32.51], [-4.63, 4.54, 32.52], [-2.24, 7.59, 32.46], [-2.31, 5.12, 31.37], [-2.45, 10.13, 31.46], [-0.23, 8.63, 30.91], [-4.36, 6.81, 30.87], [-2.24, 7.61, 29.81], [-4.57, 4.5, 29.79], [-1.33, 4.48, 30.02], [1.13, 7.53, 29.94], [-0.22, 6.08, 30.0], [-6.72, 6.06, 29.92], [-2.23, 10.0, 28.84], [-2.4, 5.02, 28.66], [-4.81, 11.82, 46.72], [0.15, 3.47, 46.73], [2.1, 4.42, 45.82], [-0.15, 1.25, 45.82], [-1.06, 4.31, 45.65], [0.81, 7.76, 45.65], [-4.61, 9.25, 45.74], [-2.29, 2.79, 45.72], [2.17, 6.7, 44.72], [-6.91, 8.45, 44.73], [-0.23, 3.79, 44.15], [-4.39, 11.55, 44.14], [-2.33, 2.84, 43.09], [-0.14, 6.04, 43.11], [3.2, 6.03, 43.11], [0.98, 2.84, 43.11], [-0.21, 1.3, 43.14], [2.17, 4.37, 43.12], [-6.7, 8.27, 41.95], [1.93, 6.86, 41.94], [-4.64, 11.8, 41.62], [0.05, 3.61, 41.62], [2.09, 4.45, 40.47], [-0.13, 1.25, 40.47], [-1.23, 4.45, 40.47], [0.98, 7.64, 40.47], [-4.69, 9.33, 40.48], [-2.21, 2.75, 40.46], [2.09, 6.68, 39.24], [-6.9, 8.39, 39.23], [-0.12, 3.81, 39.06], [-4.42, 11.67, 39.06], [-2.33, 2.86, 37.82], [-0.12, 6.04, 37.83], [3.2, 6.05, 37.83], [0.99, 2.86, 37.83], [-0.26, 1.36, 37.83], [2.23, 4.35, 37.82], [-6.76, 8.28, 36.59], [1.96, 6.8, 36.59], [-4.55, 11.79, 36.42], [0.01, 3.7, 36.42], [2.1, 4.46, 35.18], [-0.12, 1.26, 35.19], [-1.23, 4.46, 35.18], [0.99, 7.65, 35.18], [-4.68, 9.34, 35.19], [-2.2, 2.76, 35.17], [2.17, 6.67, 34.03], [-6.93, 8.47, 34.02], [-0.17, 3.83, 33.71], [-4.38, 11.63, 33.72], [-2.33, 2.85, 32.54], [-0.14, 6.06, 32.56], [3.2, 6.08, 32.56], [1.0, 2.86, 32.54], [-0.22, 1.35, 32.56], [2.2, 4.4, 32.53], [-6.65, 8.29, 31.47], [1.88, 6.9, 31.51], [-4.61, 11.82, 30.99], [0.04, 3.62, 30.97], [2.13, 4.52, 29.92], [-0.12, 1.27, 29.83], [-5.74, 7.8, 29.97], [-3.32, 10.78, 30.05], [-4.6, 9.38, 30.05], [-2.21, 2.75, 30.02], [2.35, 6.57, 29.0], [-6.92, 8.73, 28.92]], "largest_force_eV_per_A": 0.055}, "notes_on_the_results": {"warnings": ["LaAlO₃'s bare levels, and so the dipole, are those of its partly filled plane, and may be far from a real surface's. So may the line-up, where the crystals hardly bond."]}, "run_times": ["structure search with the learned potential PET-MAD and D3 (200 atoms): 1,235 s on 16 vCPUs (AMD EPYC).", "r²SCAN+rVV10 potentials and edges of a bulk crystal in our DFT code, 2 runs (4 to 10 atoms): 5 to 9 s each on 16 vCPUs (AMD EPYC, Intel Xeon).", "HSE06 band edges of a bulk crystal in our DFT code, 2 runs (4 to 10 atoms): 6 to 8 s each on 16 vCPUs (AMD EPYC).", "r²SCAN+rVV10 relaxation of a slab in our DFT code, 7 runs (60 to 200 atoms): 49 to 640 s each on 16 vCPUs (AMD EPYC).", "r²SCAN+rVV10 single point of a slab in our DFT code, 7 runs (60 to 200 atoms): 45 to 462 s each on 16 vCPUs (AMD EPYC)."]}